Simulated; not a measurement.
{"what": "One Ar atom of 50 eV hits Si(100)-(2×1), with one H on each dimer atom, at 55° from the normal, as an ion from a plasma would", "aimed_at": "point 2 of an evenly scattered sequence, travelling at 36° from the x axis", "series": "Other records change one of the energy, the projectile, the angle, the aim and the surface.", "method": "Born–Oppenheimer dynamics on r²SCAN forces from plane-wave PAW DFT in VASP, at a cutoff of 400 eV, with the PAW files Si_GW, H_GW and Ar_GW, the Γ point, Gaussian smearing of 0.08 eV and no dipole correction. Our script moved the atoms by velocity Verlet, with a varying time step. The slab was relaxed in r²SCAN, to forces of 0.04 eV/Å, and starts at rest, with no thermal or zero-point motion. The Ar arrives as a neutral atom with 50 eV far from the surface, and stands for an ion that has been neutralised on its way in. The atoms at the slab's back are on weak springs, with friction and a mass of at least 16 daltons, so that they take up the shock as a deep solid would. Atoms over 6.1 Å to the side of the first contact have a weaker friction, which takes up what would have spread sideways, unless the projectile has touched them or they're off their sites. Spin-polarised states are tried as atoms come loose. They're also tried every 70 steps while a bond is broken. If a trial's state is lower, and the atom or group that gains the moment is loose, that gets the difference back as motion, having been pulled back by too high a state. Otherwise the difference is lost. Whatever comes clear of the slab is taken out of the cell, and its energy is corrected for the rest of its way by calculating it and the slab apart. The run ends 60 fs after the last atom had 1 eV or was on its way out, or at a limit of time or steps. It goes on for up to 510 fs after the hardest collision while a halogen, or a projectile heavier than He, is driven in and most of the energy is potential, since it may then rebound. If a bond has changed, an atom other than H is over 2 Å from its place, or the slab has gained or lost an atom, it's then relaxed with its back held, which is a sudden quench. Any fall to another spin state that VASP made by itself, between trials, counts in the total's error.", "surface": "The slab was cut from the bulk crystal, with 7 atomic layers and an H-capped back. The lowest 2 layers and their H are held. This is the flat monohydride, whereas a wafer that was last cleaned in HF is rougher and richer in H. For this impact it was repeated sideways, to 2 times the area and thickened by 2.7 Å of its crystal. The cell is Si₁₄₄H₄₈, over 236 Å², and 13.1 Å thick. Here only 64 atoms count as its back, and the rest are free.", "known_errors": "This is one trajectory, and no yield or mean. The first collision changes smoothly with the aim and the energy, but what leaves and what damage stays can change wholly with a shift of a few tenths of an Å, as a real surface's vibrations would bring. The surface is undamaged, where one under a plasma is soon disordered. The electrons stay in their ground state, so an ion's neutralisation energy and any heating of the electrons are left out. Along the part of its path that lies no more than 1 Å outside the slab, Lindhard and Scharff's formula puts the projectile's loss to them at 5.3 eV (11% of its energy), which is only a rough guide for so slow an atom. The usual cells' sizes and frictions were tested with the learned potential NEP89 and a ZBL repulsion, on 780 impacts of Ar at 25 to 75 eV on 13 surfaces, against cells of about 800 to 1,500 atoms, which for the amorphous ones were wider but no deeper. The projectile's fate was the same in 97%, and the energy that it kept differed by a mean 0.4% of the impact's. Where either cell lost an atom off its top, both lost as many in about 70%. The counts of broken bonds differed by 28% of their mean. This sort of impact hasn't been checked against measurements.", "doubts": ["Some of these results are doubtful; see the notes after them."], "depths": "Depths count down from the host's top, which is the highest atom of its own elements in the slab at rest, outside any loose molecule, and are negative above that. Bonds are judged by distance.", "first_atoms_near_the_line_of_flight_in_r²SCAN": [{"atom": "H", "depth_Å": -1.4, "off_the_line_by_Å": 1.74, "bonded_to": "1 Si", "its_shortest_bond_Å": 1.49, "Bader_charge_e": -0.62}, {"atom": "H", "depth_Å": -1.4, "off_the_line_by_Å": 0.54, "bonded_to": "1 Si", "its_shortest_bond_Å": 1.49, "Bader_charge_e": -0.62}, {"atom": "Si", "depth_Å": 0.0, "off_the_line_by_Å": 1.07, "bonded_to": "3 Si and 1 H", "its_shortest_bond_Å": 1.49, "Bader_charge_e": 0.69}, {"atom": "Si", "depth_Å": 1.21, "off_the_line_by_Å": 0.75, "bonded_to": "4 Si", "its_shortest_bond_Å": 2.35}], "outcome_in_r²SCAN": "The Ar is reflected, and keeps 18.30 eV (36.6% of its energy). Nothing else leaves within 328 fs. No bond is left broken or new.", "the_trajectory_in_r²SCAN": {"fs": 328, "steps": 400, "the_projectile's_greatest_depth_Å": -0.4, "its_closest_approaches_Å": {"H": 1.71, "Si": 1.59}, "falls_to_a_lower_electronic_state": ["0.23 eV at 70 fs, of which 0.19 went back into motion"], "what_came_clear": [{"what": "Ar", "through": "the top", "clear_after_fs": 178, "kinetic_energy_far_away_eV": 18.3, "degrees_from_the_normal": 56, "turned_by_degrees": 71, "cost_of_the_rest_of_its_way_when_taken_out_eV": -0.03}], "greatest_kinetic_energy_of_one_of_the_slab's_atoms_eV": {"Si": {"in_the_trajectory": 8.4, "from_a_head-on_collision_of_two_free_atoms": 48.48}, "H": {"in_the_trajectory": 3.66, "from_a_head-on_collision_of_two_free_atoms": 4.8}}, "where_the_energy_is_at_the_end_eV": {"the_motion_of_all_that_left": 18.3, "the_motion_of_all_that_stayed": 11.3, "potential_energy": 12.26, "taken_up_by_friction": 7.83, "lost_in_changes_of_electronic_state": 0.18, "lost_by_the_total's_error": 0.13}, "some_steps": {"columns": ["fs", "the projectile's depth, Å", "its kinetic energy, eV", "its nearest atom, Å", "the slab's kinetic energy, eV", "the potential energy, eV"], "rows": [[0.8, -4.2, 50.0, "H 3.00", 0.0, 0.0], [5.0, -3.82, 49.94, "H 2.51", 0.0, 0.06], [9.2, -3.45, 49.67, "H 2.12", 0.01, 0.31], [13.4, -3.08, 49.22, "H 1.93", 0.07, 0.71], [17.6, -2.72, 48.96, "H 2.00", 0.25, 0.78], [21.9, -2.37, 48.88, "H 2.38", 0.34, 0.77], [26.1, -2.02, 47.51, "H 1.85", 0.35, 2.12], [30.4, -1.68, 43.09, "H 1.75", 2.22, 4.67], [38.3, -1.16, 32.47, "Si 1.59", 6.15, 11.35], [55.4, -0.69, 30.46, "Si 2.37", 11.47, 8.03], [87.4, -0.4, 25.58, "Si 2.16", 6.98, 17.19], [134.7, -1.99, 18.37, "H 2.56", 8.81, 21.54], [175.2, -4.09, 18.27, "H 3.21", 11.07, 18.1], [215.3, null, null, null, 11.53, 16.25], [296.2, null, null, null, 11.27, 13.5]]}}, "the_hardest_collision": {"about": "The step with the greatest force on the projectile, before anything had left. Its potential energy counts from the slab at rest and the projectile far away, and is a single point in each method on r²SCAN's structures. ", "fs": 38.3, "depth_Å": -1.16, "nearest_atom": "Si", "distance_Å": 1.59, "r²SCAN_force_eV_per_Å": 27.5, "the_projectile's_kinetic_energy_eV": 32.47, "potential_energy_eV": {"r²SCAN": 11.35, "r²SCAN+rVV10": 11.2, "PBEsol": 10.55, "RPBE": 11.69}, "the_methods'_spread": "1.14 eV, which is 2% of the impact's energy"}, "starting_structure": {"about": "36 atoms at and beneath the first contact, relaxed in r²SCAN. All places are in Cartesian Å, with x and y from the aim, and z from the host's top. The line of flight crosses x = y = 0 at z = 3.39.", "cell": [[10.872, 10.872, 0.0], [-10.872, 10.872, 0.0], [0.0, 0.0, 27.1]], "r²SCAN_gap_on_these_k-points_eV": 1.33, "atoms": ["H 0.09 -0.34 1.40", "H -2.36 2.11 1.39", "H 2.81 2.38 1.40", "H -2.62 -3.06 1.40", "H 3.08 -3.32 1.39", "H 0.36 4.83 1.39", "H -5.08 -0.61 1.39", "H 5.79 -0.61 1.39", "Si -0.28 0.03 0.00", "Si 2.44 2.75 0.00", "Si -3.00 -2.68 0.00", "Si -1.98 1.74 -0.01", "Si 0.73 4.45 -0.01", "Si 3.45 -3.70 -0.01", "Si -4.70 -0.98 -0.01", "Si 6.17 -0.98 -0.01", "Si 1.51 0.96 -1.21", "Si -1.21 -1.76 -1.21", "Si 4.23 3.68 -1.21", "Si -1.05 3.52 -1.22", "Si -3.77 0.81 -1.22", "Si 4.38 -1.91 -1.22", "Si 1.66 -4.63 -1.22", "Si 2.94 -0.47 -2.45", "Si 0.22 -3.19 -2.45", "Si -2.49 4.96 -2.45", "Si 0.23 2.24 -2.71", "Si -2.49 -0.48 -2.71", "Si 2.95 4.96 -2.71", "Si 1.59 -1.84 -3.84", "Si 4.30 0.88 -3.84", "Si -1.13 -4.55 -3.84", "Si -1.13 0.88 -4.03", "Si 1.59 3.60 -4.03", "Si -3.84 -1.84 -4.03", "Si 0.26 -0.51 -5.30"]}, "notes_on_the_results": {"doubts": ["The run reached its limit of steps at 328 fs, while an atom was still fast or loose or might rebound, so more might yet have happened."]}, "run_times": ["r²SCAN relaxation in VASP (192 atoms): 1,666 s on 32 vCPUs (AMD EPYC).", "single points of a free atom or molecule in VASP, in several spin states (r²SCAN) (1 atoms): 32 s on 16 vCPUs (AMD EPYC).", "a leg of a r²SCAN trajectory in VASP, 7 runs (193 atoms): 7,008 to 7,495 s each on 32 vCPUs (AMD EPYC, Intel Xeon).", "single points in VASP (r²SCAN, r²SCAN+rVV10, PBEsol, RPBE), 2 runs (192 to 193 atoms): 317 to 411 s each on 32 vCPUs (AMD EPYC).", "single points of a free atom or molecule in VASP, in several spin states (r²SCAN, r²SCAN+rVV10, PBEsol, RPBE) (1 atoms): 54 s on 16 vCPUs (AMD EPYC).", "r²SCAN single point in VASP, with Bader's charges by critic2 (192 atoms): 299 s on 32 vCPUs (Intel Xeon)."]}